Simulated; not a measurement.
{"material": "I4/mmm VNi₃(112) on Fm-3m GeTe(111)", "family": "metals on semiconductors and insulators", "design": {"substrate": "GeTe Fm-3m", "film": "VNi3", "fit": 1}, "method": "One abrupt interface between two stoichiometric slabs in vacuum, at 0 K, with the film strained to the substrate. Indices are on the axes of each space group's standard setting. Each crystal was relaxed beforehand in r²SCAN+rVV10 in VASP. The learned potential PET-MAD ranked its faces and endings, and with D3 chose the arrangement, and but for magnetic metals and some other magnets set the film's thinning and inner displacements and each slab's far face, which DFT holds as they are. r²SCAN+rVV10 in our DFT code (PAW, 480 eV, dipole correction) relaxed up to 6 Å on each side of the interface, and the same atoms of each slab alone, for up to three pairs of endings. The values are those of the pair with the highest work of separation less the cost of its two cuts, which is the potential's less what the bare slabs gain in DFT. Band edges are those of the unstrained bulk crystals in HSE06, plus any spin–orbit shift from r²SCAN in VASP, lined up by the atoms' potentials in each slab's middle, and followed to the interface along any field there.", "check_against_measurements": {"summary": "The barriers were compared with published measurements on 249 pairs, whatever face was measured and with a pair's two barriers related by its measured gap, and were 0.45 eV off for electrons and 0.53 for holes (root mean square), with the largest misses on wide gaps. Their differences between two substrates under one metal beat predicting none, though for electrons only narrowly without the gaps of over 5 eV, but those between two metals on one substrate didn't: they were 0.44 eV off against 0.38, though 70% of those measured at 0.2 eV or more had the right sign. The works were compared with those of 62 pairs, mostly from liquid drops on ceramics or glass and then raised by 28% (the median by which the solid metals' calculated surface energies exceed their liquids' measured surface tensions), and were 0.76 J/m² too high on average, most of all on nitrides, SiC and diamond, and their differences were worse than predicting none (1.04 against 0.54 J/m²). The dipole is unchecked. Where two metals' barriers were calculated to differ by 0.65 eV or more, the measured difference was typically a third of that, so a ranking of metals is the calculation's, and may not hold in real contacts. The 25 electron barriers that were calculated at 0.6 eV or less, with 1.5 eV or more for holes, were 0.5 eV too low on average. About a fifth of the library was added after this comparison: most of its magnets, ordered alloys and semimetals, every crystal of over 24 atoms, and those with Pr, Nd or a noble gas. Eleven electron barriers with those metals, seven of them Cr's, were then 0.77 eV off, or 0.43 without Cr on BN, which was 2.2 eV too low. Three more were stopped unfinished.", "properties": {"electron barrier": {"bar": "missed, with an error in a change of substrate of 0.63 eV, against a bar of 0.40 and 1.31 for predicting no change", "least_change_taken_as_resolved": "0.65 eV"}, "hole barrier": {"bar": "missed, with an error in a change of substrate of 0.80 eV, against a bar of 0.40 and 1.71 for predicting no change", "least_change_taken_as_resolved": "0.8 eV"}}, "failed": {"a barrier's change between two metals on one substrate": "an error of 0.44 eV, against a bar of 0.40 and 0.38 for predicting no change", "work of separation": "an error in a change of 1.04 J/m², against a bar of 0.45 and 0.54 for predicting no change"}}, "known_limit": "Against measurements of liquid metals on crystals with a gap, this method's works of separation did worse than predicting no change. They are those of ideal, clean faces, and can be many times the measured ones, above all on diamond, SiC and nitrides. Our DFT code often warns that a k-mesh, which is shifted off Γ, lacks the crystal's symmetry. For 107 bulk crystals with that warning, the HSE06 gaps were within 0.1 eV of VASP's. Its effect on the slabs is untested.", "warnings": ["Spin–orbit coupling may close or invert GeTe's gap, which these edges don't allow for, so they may be out by a few tenths of an eV.", "Nothing tests how far the two crystals would react in time, or whether this interface could be grown. Other faces, endings or oxygen contents can give very different values."], "caution": "Some of these results are doubtful; see the notes after them.", "substrate": {"formula": "GeTe", "space_group": "Fm-3m", "lattice_lengths_A": [5.945, 5.945, 5.945], "face": "(111)", "cells_in_the_ending": 2, "outer_planes_before_relaxing": "Ge, Te₂ at 1.7 Å", "on_the_relaxed_bare_face": "each element's outermost atom lies at a depth of 0.0 Å for Ge and 1.3 Å for Te", "hse06_gap_eV": 0.28, "r2scan_rvv10_gap_without_spin_orbit_coupling_eV": 0.12, "spin_orbit_coupling_included": true, "bare_ionisation_energy_eV": 4.43, "bare_electron_affinity_eV": 4.15}, "film": {"formula": "VNi3", "space_group": "I4/mmm", "lattice_lengths_A": [3.484, 3.484, 7.109], "face": "(112)", "cells_in_the_ending": 1, "outer_planes_before_relaxing": "VNi₃, VNi₃ at 2.0 Å", "on_the_relaxed_bare_face": "each element's outermost atom lies at a depth of 0.0 Å for Ni and 0.1 Å for V", "note": "The lattice lengths are the unstrained crystal's, and the bare levels the strained film's.", "bare_work_function_eV": 5.24}, "fit": "3 cells of VNi₃(112) on 4 of GeTe(111), with [11-1] along [10-1], in 61.2 Å² and 128 atoms; the film is strained by −1.5% and −2.8% in the plane and +1.4% along its normal", "values": {"electron_barrier_eV": 0.05, "hole_barrier_eV": 0.23, "work_of_separation_J_per_m2": 2.17, "shortest_distance_across_A": 2.34, "interface_dipole_eV": 1.04}, "standard_errors": {"electron_barrier_eV": 0.2, "hole_barrier_eV": 0.2, "interface_dipole_eV": 0.2}, "definitions": {"electron_barrier_eV": "The substrate's conduction edge less the Fermi level.", "hole_barrier_eV": "The Fermi level less the substrate's valence edge.", "work_of_separation_J_per_m2": "The energy to part the interface into two relaxed slabs, with the film still strained.", "shortest_distance_across_A": "The shortest distance between an atom of the substrate and one of the film.", "interface_dipole_eV": "How far joining raises the film's levels against the substrate's, from where a common vacuum level puts them.", "standard_errors": "Rough allowances for tied endings, a field in a slab, charge in r²SCAN's bands or a semimetal's gap on the k-mesh. They aren't statistical, and leave out the method's own error."}, "search": ["the learned potential PET-MAD, with D3's dispersion, relaxed 32 placings, and has a work of separation of 2.36 J/m² for this one", "GeTe(111) is made neutral by a partly filled outer plane, and ends, before relaxing and in 2 cells of its face, in Ge, Te₂ at 1.7 Å", "VNi₃ ends, before relaxing and in one cell of its face, in VNi₃, VNi₃ at 2.0 Å"], "other_endings": [], "bonding": "shortest distance across 2.34 Å (Ni–Ge, the film's atom first); contacts within 1.17 times their covalent radii and 0.7 Å of both atoms' shortest: Ni–Ge 8.2 per nm² at 2.34–2.55 Å, Ni–Te 13.1 per nm² at 2.43–2.72 Å, V–Ge 1.6 per nm² at 2.61 Å, V–Te 4.9 per nm² at 2.64–3.00 Å", "structure": {"cell_A": [[4.204, 0.0, 0.0], [0.0, 14.562, 0.0], [0.0, 0.0, 50.4]], "symbols": "Ge Te Te Ge Ge Te Te Ge Ge Te Te Ge Ge Te Te Ge Ge Te Te Ge Ge Te Te Ge Ge Te Te Ge Ge Te Te Ge Ge Te Te Ge Ge Te Te Ge Ge Te Te Ge Ge Te Te Ge Ge Te Te Ge Ge Te Te Ge V Ni Ni Ni V Ni Ni Ni V Ni Ni Ni V Ni Ni Ni V Ni Ni Ni V Ni Ni Ni V Ni Ni Ni V Ni Ni Ni V Ni Ni Ni V Ni Ni Ni V Ni Ni Ni V Ni Ni Ni V Ni Ni Ni V Ni Ni Ni V Ni Ni Ni V Ni Ni Ni V Ni Ni Ni V Ni Ni Ni", "substrate_atoms": 56, "positions_from_the_learned_potential_A": [[2.12, 6.06, 7.66], [0.01, 4.82, 9.03], [2.11, 1.15, 9.05], [0.01, 7.32, 10.58], [2.11, 3.71, 11.1], [2.1, 6.01, 12.65], [0.0, 2.41, 12.57], [2.1, 1.21, 14.33], [4.2, 4.85, 14.33], [0.0, 7.28, 16.05], [2.1, 3.64, 16.05], [0.0, 2.43, 17.77], [2.1, 6.07, 17.77], [2.1, 1.21, 19.48], [4.2, 4.85, 19.48], [2.1, 3.64, 21.2], [0.0, 7.28, 21.2], [0.0, 2.43, 22.91], [2.1, 6.07, 22.91], [0.0, 4.85, 24.63], [2.1, 1.21, 24.63], [1.97, 3.65, 26.39], [4.11, 7.23, 26.38], [2.0, 6.07, 27.86], [0.09, 2.46, 28.13], [3.15, 4.61, 30.36], [2.91, 0.39, 30.47], [1.25, 2.61, 30.44], [2.12, 13.34, 7.66], [0.01, 12.1, 9.03], [2.11, 8.43, 9.05], [0.01, 0.04, 10.58], [2.11, 10.99, 11.1], [2.1, 13.3, 12.65], [0.0, 9.69, 12.57], [2.1, 8.49, 14.33], [4.2, 12.13, 14.33], [0.0, 14.56, 16.05], [2.1, 10.92, 16.05], [0.0, 9.71, 17.77], [2.1, 13.35, 17.77], [2.1, 8.49, 19.48], [4.2, 12.13, 19.48], [2.1, 10.92, 21.2], [0.0, 14.56, 21.2], [0.0, 9.71, 22.91], [2.1, 13.35, 22.91], [0.0, 12.13, 24.63], [2.1, 8.49, 24.63], [2.17, 10.98, 26.42], [0.16, 14.56, 26.43], [2.17, 13.31, 27.95], [3.95, 9.85, 28.43], [0.69, 12.04, 30.06], [0.97, 7.64, 30.35], [2.59, 9.96, 30.61], [1.31, 0.42, 42.68], [1.29, 2.85, 42.74], [3.39, 1.65, 42.71], [3.39, 13.76, 42.71], [2.66, 2.85, 40.74], [2.68, 0.42, 40.72], [0.58, 13.78, 40.68], [0.58, 1.63, 40.68], [4.05, 0.42, 38.64], [4.05, 2.85, 38.65], [1.95, 1.64, 38.66], [1.95, 13.77, 38.66], [1.21, 2.85, 36.63], [1.21, 0.42, 36.63], [3.31, 13.76, 36.61], [3.31, 1.64, 36.62], [2.58, 0.41, 34.59], [2.58, 2.85, 34.56], [0.49, 1.64, 34.6], [0.49, 13.76, 34.59], [3.96, 2.85, 32.54], [4.01, 0.43, 32.64], [1.87, 13.76, 32.52], [1.87, 1.64, 32.56], [1.31, 10.13, 42.68], [1.29, 12.56, 42.74], [3.39, 11.36, 42.71], [3.39, 8.9, 42.71], [2.66, 12.56, 40.74], [2.68, 10.13, 40.72], [0.58, 8.92, 40.68], [0.58, 11.34, 40.68], [4.05, 10.13, 38.64], [4.05, 12.56, 38.65], [1.95, 11.34, 38.66], [1.95, 8.92, 38.66], [1.21, 12.55, 36.63], [1.21, 10.14, 36.61], [3.3, 8.92, 36.62], [3.31, 11.35, 36.6], [2.57, 10.14, 34.53], [2.57, 12.55, 34.52], [0.48, 11.35, 34.56], [0.46, 8.92, 34.6], [3.95, 12.58, 32.55], [3.92, 10.13, 32.56], [1.8, 8.9, 32.55], [1.82, 11.35, 32.44], [1.31, 5.28, 42.68], [1.29, 7.71, 42.74], [3.39, 6.51, 42.71], [3.39, 4.05, 42.71], [2.66, 7.7, 40.74], [2.68, 5.28, 40.72], [0.58, 4.07, 40.68], [0.58, 6.49, 40.68], [4.05, 5.28, 38.64], [4.05, 7.71, 38.65], [1.95, 6.49, 38.66], [1.95, 4.06, 38.66], [1.19, 7.71, 36.65], [1.21, 5.28, 36.62], [3.31, 4.06, 36.61], [3.3, 6.49, 36.62], [2.57, 5.28, 34.57], [2.54, 7.71, 34.6], [0.46, 6.49, 34.6], [0.48, 4.06, 34.57], [3.89, 7.69, 32.64], [3.95, 5.31, 32.59], [1.84, 4.06, 32.53], [1.83, 6.5, 32.56]], "relaxed_positions_A": [[2.12, 6.06, 7.66], [0.01, 4.82, 9.03], [2.11, 1.15, 9.05], [0.01, 7.32, 10.58], [2.11, 3.71, 11.1], [2.1, 6.01, 12.65], [0.0, 2.41, 12.57], [2.1, 1.21, 14.33], [4.2, 4.85, 14.33], [0.0, 7.28, 16.05], [2.1, 3.64, 16.05], [0.0, 2.43, 17.77], [2.1, 6.07, 17.77], [2.1, 1.21, 19.48], [4.2, 4.85, 19.48], [2.1, 3.64, 21.2], [0.0, 7.28, 21.2], [0.0, 2.43, 22.91], [2.1, 6.07, 22.91], [0.0, 4.85, 24.63], [2.1, 1.21, 24.63], [1.95, 3.63, 26.39], [4.08, 7.26, 26.36], [1.98, 6.04, 27.85], [0.05, 2.55, 28.28], [3.19, 4.63, 30.22], [2.98, 0.41, 30.37], [1.37, 2.61, 30.44], [2.12, 13.34, 7.66], [0.01, 12.1, 9.03], [2.11, 8.43, 9.05], [0.01, 0.04, 10.58], [2.11, 10.99, 11.1], [2.1, 13.3, 12.65], [0.0, 9.69, 12.57], [2.1, 8.49, 14.33], [4.2, 12.13, 14.33], [0.0, 14.56, 16.05], [2.1, 10.92, 16.05], [0.0, 9.71, 17.77], [2.1, 13.35, 17.77], [2.1, 8.49, 19.48], [4.2, 12.13, 19.48], [2.1, 10.92, 21.2], [0.0, 14.56, 21.2], [0.0, 9.71, 22.91], [2.1, 13.35, 22.91], [0.0, 12.13, 24.63], [2.1, 8.49, 24.63], [2.17, 10.93, 26.39], [0.15, 14.58, 26.39], [2.18, 13.31, 27.88], [4.01, 9.84, 28.41], [0.75, 12.0, 30.05], [1.01, 7.69, 30.29], [2.65, 9.96, 30.57], [1.31, 0.41, 42.65], [1.29, 2.84, 42.72], [3.39, 1.64, 42.69], [3.39, 13.75, 42.69], [2.67, 2.84, 40.71], [2.68, 0.41, 40.69], [0.58, 13.76, 40.66], [0.58, 1.62, 40.66], [4.05, 0.41, 38.62], [4.05, 2.84, 38.63], [1.95, 1.62, 38.64], [1.95, 13.76, 38.64], [1.22, 2.84, 36.6], [1.22, 0.41, 36.6], [3.31, 13.75, 36.58], [3.31, 1.63, 36.59], [2.6, 0.4, 34.55], [2.59, 2.85, 34.53], [0.49, 1.64, 34.56], [0.49, 13.75, 34.56], [3.97, 2.84, 32.5], [4.01, 0.41, 32.58], [1.9, 13.76, 32.47], [1.89, 1.62, 32.54], [1.31, 10.12, 42.65], [1.29, 12.55, 42.72], [3.39, 11.35, 42.69], [3.39, 8.89, 42.69], [2.67, 12.55, 40.71], [2.68, 10.12, 40.69], [0.58, 8.91, 40.66], [0.58, 11.33, 40.66], [4.05, 10.12, 38.62], [4.05, 12.55, 38.63], [1.95, 11.33, 38.64], [1.95, 8.91, 38.64], [1.21, 12.54, 36.61], [1.21, 10.12, 36.58], [3.31, 8.91, 36.59], [3.31, 11.33, 36.57], [2.58, 10.13, 34.51], [2.58, 12.54, 34.5], [0.48, 11.34, 34.52], [0.46, 8.9, 34.55], [3.97, 12.57, 32.53], [3.94, 10.12, 32.51], [1.83, 8.9, 32.5], [1.85, 11.33, 32.42], [1.31, 5.27, 42.65], [1.29, 7.69, 42.72], [3.39, 6.5, 42.69], [3.39, 4.04, 42.69], [2.67, 7.69, 40.71], [2.68, 5.27, 40.69], [0.58, 4.06, 40.66], [0.58, 6.47, 40.66], [4.05, 5.27, 38.62], [4.05, 7.69, 38.63], [1.95, 6.48, 38.64], [1.95, 4.05, 38.64], [1.2, 7.7, 36.62], [1.22, 5.27, 36.58], [3.32, 4.05, 36.58], [3.31, 6.48, 36.59], [2.59, 5.26, 34.51], [2.56, 7.7, 34.57], [0.47, 6.48, 34.55], [0.49, 4.05, 34.52], [3.9, 7.67, 32.59], [3.96, 5.28, 32.5], [1.87, 4.05, 32.48], [1.85, 6.48, 32.51]], "largest_force_eV_per_A": 0.051}, "notes_on_the_results": {"warnings": ["GeTe's bare levels, and so the dipole, are those of its partly filled plane, and may be far from a real surface's. So may the line-up, where the crystals hardly bond.", "The Fermi level has reached r²SCAN's own conduction band, whose carriers hold it back, so the barriers are less sure. The edges are read just behind the relaxed atoms.", "The joined cell has rearranged, moving an atom of Ge in GeTe by 1.7 Å, and another search could end elsewhere."]}, "run_times": ["structure search with the learned potential PET-MAD and D3 (128 atoms): 390 s on 16 vCPUs (AMD EPYC).", "r²SCAN+rVV10 potentials and edges of a bulk crystal in our DFT code (2 atoms): 3 s on 16 vCPUs (AMD EPYC).", "HSE06 band edges of a bulk crystal in our DFT code (2 atoms): 5 s on 16 vCPUs (AMD EPYC).", "r²SCAN+rVV10 relaxation of a slab in our DFT code, 3 runs (56 to 128 atoms): 156 to 804 s each on 16 vCPUs (Intel Xeon).", "r²SCAN+rVV10 single point of a slab in our DFT code, 3 runs (56 to 128 atoms): 130 to 479 s each on 16 vCPUs (Intel Xeon)."]}